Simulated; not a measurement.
{"subject": "a clean grain boundary", "material": "TaN (WC type)", "boundary": "(41-54) twin boundary", "method": "Plane-wave PAW DFT in our DFT code, at 0 K, without vibrations or spin–orbit coupling. The cell is a periodic bicrystal of 220 atoms, with two equivalent boundaries about 13 Å apart. r²SCAN relaxed its atoms (to 0.01 eV/Å, from a shaken start in place of the program's test for saddles) and its third vector, with the other two held at r²SCAN's bulk lattice. The boundary's energy is the bicrystal's excess over the perfect crystal, on the same k-points in the plane. The work of separation is the energy to part one boundary into two faces in the same repeat, so it has no plastic work and no larger reconstruction. The faces are as the cut leaves them, and may keep part of the boundary. r²SCAN relaxed the faces on a coarser mesh, and their energy is on the bicrystal's. The values in PBEsol and RPBE are single points on r²SCAN's structures, scaled evenly to each method's own bulk volume. The bicrystal's mesh has 36 k-points, a Gaussian smearing of 0.15 eV is extrapolated to none, and the smooth cutoff's middle is 510 eV in r²SCAN, 480 eV in PBEsol and 480 eV in RPBE. The search for lower electronic states was on for these energies.", "search": "Potentials only proposed the structures. 6,066 trials, many with annealing, varied the grains' slide and the boundary's number of atoms, in repeats of up to 2 coincidence cells, at the crystal's own composition. Most ran on the learned potential NEP89, and the learned potential PET-MAD ranked the best. The first two searches, which were independent, did not end on the same energy. r²SCAN relaxed 6 candidates, and this is the lowest that ended soundly, or the simplest within 0.003 J/m² plus 0.7% of it. The cut is the weakest that the potential found among 150 flat and wavy ones, with the two weakest compared in r²SCAN.", "lab_check": "Our energies of conducting compounds' boundaries have no lab check, as we found no usable measurement.", "our_tests": "These are of samples from all our crystals. Of 62 boundaries searched again, about three times as long and from other seeds, 4 fell by 3 to 5% in energy and no other by over 1%. In 30, grains 1.7 times as thick changed the energy by 1.3% on average (at most 6.5%), and the excess volume by 0.03 Å (10% of its mean). Relaxing 13 again, with no symmetry and the program's own tolerances and test for saddles, left 12 within 0.5%, while one grain of the other transformed. On six, VASP's r²SCAN was within 3% of our DFT code's in the work of separation, and in the energy within 4%, or 0.003 J/m² for a twin of 0.02.", "doubts": ["Its work of separation is an upper bound, as a larger repeat or a further search may find a weaker cut.", "Some of these results are doubtful; see the notes after them."], "geometry": {"relation": "The upper grain is the lower one turned by 180° about the boundary's normal.", "disorientation_deg": 78, "lower_grain's_directions": {"x": "[2-1-1-3]"}, "r²SCAN_lattice_constants_A": [2.937, 2.937, 2.885], "in_series": ["twins by 180° about the boundary's normal"]}, "boundary_energy_J_m2": {"r²SCAN": 3.455, "PBEsol": 3.47, "RPBE": 2.909}, "work_of_separation_J_m2": {"r²SCAN": 3.64, "PBEsol": 3.9, "RPBE": 2.96}, "agreement": "The methods agree on the sign of the boundary's energy, and span 16% of r²SCAN's value. The methods agree on the sign of the work of separation, and span 26% of r²SCAN's value.", "r²SCAN_plain_faces": {"about": "r²SCAN relaxed the perfect crystal's slab, 14 Å thick or more and in its smallest repeat, at the flat cut on this plane that the potential found weakest. Where the grains' planes differ, it's the mean of their two slabs. The work to those faces is the work of that cleaving less the boundary's energy.", "work_of_cleaving_the_perfect_crystal_J_m2": 6.8, "work_of_separation_to_those_faces_J_m2": 3.35}, "r²SCAN_form": {"about": "A bond joins unlike atoms within 2.78 Å, so any between like atoms go uncounted. An atom is disturbed if its nearest shells, of twelve or more atoms, lie, as a root mean square, over a tenth of the shortest bond from their places in either grain. A hole's radius is the distance from its middle to the nearest nucleus. Counts are for one boundary.", "excess_volume_A3_per_A2": 0.7, "repeat_in_coincidence_cells": 2, "repeat's_area_A2": 98.0, "the_boundary's_plane_is": "no mirror or glide plane", "disturbed_atoms_per_nm2": 56.1, "net_bonds_missing_per_nm2": 24.5, "bonds_cut_in_separation_per_nm2": 16.3, "shortest_distances_A": {"bicrystal": {"N–N": 2.52, "N–Ta": 1.99, "Ta–Ta": 2.78}, "bulk": {"N–N": 2.88, "N–Ta": 2.23, "Ta–Ta": 2.88}}, "roomiest_hole's_radius_A": {"bicrystal": 2.16, "bulk": 1.84}}, "r²SCAN_sites": {"about": "The 12 most disturbed of the boundary's unlike sites, and then the bulk's.", "columns": ["element", "height_over_the_boundary_A", "in_each_repeat", "bonds", "shortest_bond_A", "mean_bond_A", "voronoi_volume_A3", "bader_charge_e", "moment_muB"], "rows": [["Ta", -0.01, 1, 5, 2.03, 2.2, 12.2, 1.62, 0.01], ["Ta", -0.02, 1, 3, 2.01, 2.06, 13.8, 1.25, 0.0], ["N", -0.19, 1, 4, 2.06, 2.21, 14.9, -1.63, 0.0], ["N", 0.16, 1, 4, 2.06, 2.11, 13.5, -1.63, 0.01], ["Ta", 0.5, 1, 6, 2.06, 2.18, 11.0, 2.22, 0.01], ["N", -0.74, 1, 5, 1.99, 2.15, 11.2, -1.64, 0.0], ["N", 0.43, 1, 5, 2.04, 2.19, 11.7, -1.64, 0.0], ["Ta", 1.12, 1, 5, 2.13, 2.33, 14.2, 1.25, 0.0], ["N", 1.16, 1, 5, 2.11, 2.15, 11.6, -1.72, 0.0], ["N", 0.41, 1, 5, 2.06, 2.15, 11.7, -1.74, 0.0], ["N", 1.7, 1, 5, 2.1, 2.14, 11.0, -1.67, 0.0], ["Ta", 0.06, 1, 4, 2.04, 2.14, 13.6, 1.81, 0.0], ["Ta", "bulk", null, 6, 2.23, 2.23, 10.8, 1.66, 0.0], ["N", "bulk", null, 6, 2.23, 2.23, 10.8, -1.66, 0.0]]}, "r²SCAN_other_forms": [{"repeat_in_coincidence_cells": 2, "boundary_energy_J_m2": 3.458, "excess_volume_A3_per_A2": 0.72}, {"repeat_in_coincidence_cells": 1, "boundary_energy_J_m2": 3.585, "excess_volume_A3_per_A2": 0.62}], "r²SCAN_structure": {"about": "The relaxed bicrystal, in Cartesian Å. One boundary lies at z = 12.79, and the other at about 0.", "cell": [[8.233, 0.0, 0.0], [1.948, 11.899, 0.0], [0.0, 0.0, 25.585]], "atoms": ["Ta 6.80 11.59 0.06", "Ta 4.95 5.71 0.11", "N 3.88 3.96 0.16", "Ta 3.26 11.43 0.17", "Ta 4.12 8.67 0.27", "Ta 8.17 8.88 0.29", "N 3.03 6.71 0.41", "N 6.98 6.74 0.43", "Ta 1.93 4.81 0.50", "N 1.95 9.61 0.60", "N 6.09 9.47 0.61", "Ta 8.29 2.22 1.12", "N 3.09 0.26 1.16", "Ta 7.24 5.01 1.64", "N 1.97 2.95 1.70", "N 6.36 3.00 1.82", "Ta 2.02 7.69 1.95", "Ta 6.17 7.71 2.05", "N 1.00 5.74 2.08", "N 5.27 5.74 2.21", "Ta 9.31 10.53 2.39", "Ta 5.16 10.47 2.40", "N 8.25 8.49 2.46", "N 4.11 8.43 2.49", "Ta 2.20 1.23 2.89", "N 7.22 11.20 2.93", "N 3.13 11.15 2.95", "Ta 6.27 1.25 2.98", "Ta 1.17 3.95 3.36", "N 8.34 1.95 3.37", "Ta 5.20 3.93 3.38", "N 4.21 1.96 3.47", "Ta 8.31 6.66 3.79", "Ta 4.18 6.64 3.80", "N 7.31 4.66 3.82", "N 3.20 4.65 3.90", "N 2.14 7.40 4.19", "Ta 3.15 9.38 4.20", "Ta 7.27 9.41 4.20", "N 6.25 7.40 4.25", "N 9.34 10.12 4.64", "N 5.21 10.10 4.65", "Ta 0.17 0.17 4.66", "Ta 4.27 0.18 4.69", "N 2.21 0.90 5.12", "Ta 7.35 2.88 5.12", "N 6.34 0.91 5.13", "Ta 3.23 2.87 5.14", "Ta 6.29 5.60 5.55", "Ta 2.18 5.59 5.55", "N 1.17 3.60 5.55", "N 5.29 3.61 5.56", "Ta 9.36 8.33 5.97", "N 8.35 6.33 5.98", "N 4.24 6.33 5.98", "Ta 5.26 8.33 5.98", "N 3.20 9.05 6.41", "N 7.31 9.06 6.42", "Ta 4.21 11.02 6.45", "Ta 8.33 11.02 6.45", "Ta 1.20 1.80 6.89", "N 2.15 11.74 6.90", "Ta 5.33 1.81 6.91", "N 6.26 11.75 6.91", "Ta 8.39 4.53 7.28", "Ta 4.28 4.53 7.31", "N 7.39 2.53 7.33", "N 3.27 2.54 7.33", "Ta 3.24 7.25 7.71", "N 2.22 5.26 7.71", "N 6.34 5.26 7.73", "Ta 7.35 7.25 7.73", "N 9.41 7.99 8.15", "N 5.32 7.97 8.17", "Ta 2.20 9.95 8.20", "Ta 6.32 9.97 8.24", "N 8.37 10.69 8.69", "N 4.24 10.69 8.69", "Ta 3.30 0.76 8.70", "Ta 7.44 0.75 8.71", "Ta 2.25 3.47 9.04", "Ta 6.38 3.49 9.05", "N 5.37 1.51 9.13", "N 1.24 1.46 9.15", "Ta 1.19 6.22 9.43", "N 8.45 4.19 9.46", "N 4.31 4.22 9.51", "Ta 5.34 6.18 9.52", "N 7.42 6.88 9.83", "N 3.28 6.91 9.84", "Ta 4.31 8.85 9.91", "Ta 8.37 8.91 9.98", "N 2.32 9.57 10.26", "N 6.39 9.66 10.44", "Ta 7.33 11.62 10.48", "Ta 3.24 11.53 10.57", "N 3.41 0.51 10.82", "Ta 8.46 2.41 10.88", "Ta 4.36 2.46 10.90", "N 7.55 0.47 10.91", "N 6.52 3.22 11.09", "N 2.33 3.21 11.10", "Ta 3.22 5.15 11.18", "Ta 7.49 5.15 11.18", "N 1.18 6.05 11.57", "Ta 2.31 7.86 11.57", "N 8.81 8.72 12.05", "N 3.69 10.98 12.60", "Ta 4.60 9.13 12.77", "Ta 7.29 9.85 12.78", "Ta 3.38 0.31 12.85", "Ta 5.23 6.19 12.90", "N 6.30 7.94 12.95", "Ta 6.92 0.46 12.96", "Ta 6.06 3.23 13.06", "Ta 2.01 3.02 13.08", "N 7.15 5.19 13.21", "N 3.20 5.16 13.22", "Ta 8.25 7.09 13.30", "N 8.23 2.29 13.39", "N 4.09 2.43 13.40", "Ta 1.89 9.68 13.91", "N 7.09 11.64 13.95", "Ta 2.94 6.89 14.43", "N 8.21 8.95 14.49", "N 3.82 8.90 14.61", "Ta 8.16 4.21 14.74", "Ta 4.01 4.19 14.84", "N 9.19 6.16 14.87", "N 4.91 6.16 15.00", "Ta 0.87 1.37 15.18", "Ta 5.02 1.43 15.19", "N 1.93 3.40 15.25", "N 6.07 3.47 15.28", "Ta 7.98 10.67 15.68", "N 2.96 0.69 15.72", "N 7.06 0.75 15.74", "Ta 3.91 10.64 15.77", "Ta 9.01 7.95 16.16", "N 1.84 9.95 16.16", "Ta 4.98 7.97 16.17", "N 5.97 9.94 16.26", "Ta 1.87 5.24 16.58", "Ta 6.00 5.26 16.59", "N 2.88 7.24 16.62", "N 6.98 7.25 16.69", "N 8.05 4.50 16.98", "Ta 7.03 2.52 16.99", "Ta 2.91 2.49 17.00", "N 3.93 4.50 17.04", "N 0.84 1.78 17.43", "N 4.97 1.79 17.45", "Ta 10.01 11.73 17.46", "Ta 5.91 11.72 17.48", "N 7.97 11.00 17.91", "Ta 2.83 9.02 17.92", "N 3.84 10.99 17.92", "Ta 6.95 9.03 17.94", "Ta 3.89 6.30 18.34", "Ta 8.00 6.31 18.34", "N 9.01 8.30 18.35", "N 4.89 8.29 18.35", "Ta 0.82 3.57 18.76", "N 1.83 5.57 18.77", "N 5.94 5.57 18.77", "Ta 4.92 3.57 18.77", "N 6.98 2.85 19.21", "N 2.87 2.84 19.21", "Ta 5.97 0.88 19.24", "Ta 1.86 0.88 19.25", "Ta 8.98 10.09 19.69", "N 8.03 0.16 19.69", "Ta 4.85 10.09 19.70", "N 3.92 0.15 19.70", "Ta 1.79 7.37 20.08", "Ta 5.90 7.37 20.10", "N 2.79 9.37 20.12", "N 6.91 9.36 20.13", "Ta 6.94 4.65 20.50", "N 7.96 6.64 20.51", "N 3.85 6.64 20.52", "Ta 2.83 4.65 20.52", "N 0.78 3.91 20.94", "N 4.86 3.93 20.96", "Ta 7.98 1.95 20.99", "Ta 3.87 1.93 21.04", "N 1.81 1.21 21.48", "N 5.94 1.21 21.48", "Ta 6.88 11.14 21.49", "Ta 2.74 11.15 21.51", "Ta 7.93 8.43 21.83", "Ta 3.80 8.41 21.84", "N 4.82 10.39 21.92", "N 8.94 10.44 21.95", "Ta 8.99 5.68 22.22", "N 1.73 7.71 22.25", "N 5.87 7.68 22.30", "Ta 4.84 5.72 22.31", "N 2.76 5.02 22.62", "N 6.90 4.99 22.64", "Ta 5.87 3.05 22.70", "Ta 1.81 2.99 22.78", "N 7.86 2.33 23.05", "N 3.79 2.24 23.24", "Ta 2.85 0.28 23.27", "Ta 6.94 0.37 23.37", "N 6.77 11.39 23.61", "Ta 1.72 9.49 23.68", "Ta 5.82 9.44 23.69", "N 2.64 11.43 23.70", "N 3.67 8.68 23.88", "N 7.85 8.69 23.89", "Ta 6.96 6.75 23.97", "Ta 2.69 6.75 23.97", "N 9.00 5.85 24.36", "Ta 7.87 4.04 24.37", "N 1.37 3.18 24.84", "N 6.49 0.92 25.39", "Ta 5.58 2.77 25.56", "Ta 2.90 2.05 25.57"]}, "notes_on_the_results": {"doubts": ["Few or none of the search's random starts led straight to this form, so a lower one may well exist.", "In r²SCAN the bicrystal is spin-polarised.", "In r²SCAN, PBEsol and RPBE the cleaved cell is spin-polarised."]}, "run_times": ["search for the boundary's low forms, on the learned potential NEP89 (in LAMMPS) and the learned potential PET-MAD, 6 runs: 1,239 to 1,614 s each on 16 vCPUs (AMD EPYC, Intel Xeon).", "r²SCAN relaxation of the bulk, in our DFT code (2 atoms): 33 s on 16 vCPUs (AMD EPYC).", "r²SCAN relaxation of one form of the boundary, with single points of it and of the perfect crystal, in our DFT code, 3 runs (212 to 220 atoms): 1,619 to 4,110 s each on 32 vCPUs (AMD EPYC, AMD EPYC 9755, Intel Xeon).", "r²SCAN relaxation of one form of the boundary, with single points of it and of the perfect crystal, in our DFT code, 3 runs (104 to 108 atoms): 1,074 to 2,399 s each on 16 vCPUs (AMD EPYC, AMD EPYC 9755).", "r²SCAN single points of the bicrystal and the perfect crystal, in our DFT code, in which at least one calculation stopped for want of memory: 1,661 s on 32 vCPUs (Intel Xeon).", "r²SCAN single points of the bicrystal and the perfect crystal, in our DFT code, 3 runs (104 to 220 atoms): 83 to 389 s each on one H100.", "search for the weakest cut, on the learned potential PET-MAD (220 atoms): 329 s on 16 vCPUs (AMD EPYC).", "r²SCAN relaxation and single point of the cleaved cell, in our DFT code, in which at least one calculation stopped for want of memory, 2 runs (220 atoms): 4,660 to 5,457 s each on 32 vCPUs (AMD EPYC 9755, Intel Xeon).", "r²SCAN relaxation and single point of the cleaved cell, in our DFT code, 2 runs (220 atoms): 1,602 to 1,694 s each on one H100.", "PBEsol relaxation of the bulk, in our DFT code (2 atoms): 27 s on 16 vCPUs (AMD EPYC).", "PBEsol single points of the bicrystal and the perfect crystal, in our DFT code, in which at least one calculation stopped for want of memory (220 atoms): 602 s on 32 vCPUs (Intel Xeon).", "PBEsol single points of the bicrystal and the perfect crystal, in our DFT code (220 atoms): 128 s on one H100.", "PBEsol single point of the cleaved cell, in our DFT code, in which at least one calculation stopped for want of memory: 1,207 s on 32 vCPUs (Intel Xeon).", "PBEsol single point of the cleaved cell, in our DFT code (220 atoms): 189 s on one H100.", "RPBE relaxation of the bulk, in our DFT code (2 atoms): 26 s on 16 vCPUs (AMD EPYC).", "RPBE single points of the bicrystal and the perfect crystal, in our DFT code, in which at least one calculation stopped for want of memory: 1,171 s on 32 vCPUs (AMD EPYC 9755).", "RPBE single points of the bicrystal and the perfect crystal, in our DFT code (220 atoms): 149 s on one H100.", "RPBE single point of the cleaved cell, in our DFT code, in which at least one calculation stopped for want of memory: 183 s on 32 vCPUs (Intel Xeon).", "RPBE single point of the cleaved cell, in our DFT code (220 atoms): 221 s on one H100.", "search for the perfect crystal's weakest flat cut, on the learned potential PET-MAD (64 atoms): 28 s on 8 vCPUs (Intel Xeon).", "r²SCAN relaxation and single point of the cleaved cell, in our DFT code (64 atoms): 8,882 s on 16 vCPUs (Intel Xeon)."]}